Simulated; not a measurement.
{"formula": "Y3Mg3PtSi2", "space_group": "P-62m", "property": "plasma frequency and Fermi velocity", "method": {"name": "r²SCAN", "program": "The DFT code and BoltzTraP2 26.3.1", "known_error": "In our tests on 28 metals, its plasma frequencies missed the measured ones by 13% in the median and were mostly too high, most of all in the magnets Fe and FeSn, at 1.7 and 2.6 times the measured."}, "notes": ["BoltzTraP2 interpolated the bands from 108 irreducible k-points. The sums over the Fermi surface are at 300 K, without spin–orbit coupling. The plasma frequency is Drude's, unscreened. All electrons are taken to have one mean free path λ, which isn't calculated. Correlations that make electrons heavier are left out."], "structure": {"cell": {"a": 7.231, "c": 4.249}, "sites": [["Y", "3f", 0.4148, 0, 0], ["Mg", "3g", 0.7597, 0, 0.5], ["Pt", "1a", 0, 0, 0], ["Si", "2d", "1/3", "2/3", 0.5]], "relaxed_in": "r²SCAN", "starting_structure": "a guess, made by putting other elements into another crystal's structure, and relaxing or resizing it with learned potentials"}, "values": {"plasma_frequency_eV": 2.41, "rms_fermi_velocity_1e5_m_per_s": 3.8, "resistivity_times_mean_free_path_1e-16_ohm_m2": 36.8, "lowest_plasma_frequency_eV": 1.81, "highest_plasma_frequency_eV": 3.3, "resistivity_times_mean_free_path_along_best_axis_1e-16_ohm_m2": 23.2, "resistivity_times_mean_free_path_along_worst_axis_1e-16_ohm_m2": 52.0}, "ground_state": {"method": "r²SCAN", "program": "dft", "energy_above_hull_meV_per_atom": 0, "magnetic_order": "none"}, "notes_on_the_results": {"notes": ["The plasma frequency is 1.81 eV in the ab plane and 3.30 along c, with a root mean square of 2.41. On their own k-mesh, these sums have 0.33 states per eV and atom at the Fermi level.", "The resistivity times λ is 52.0 × 10⁻¹⁶ Ω m² in the ab plane and 23.2 along c, with a harmonic mean of 36.8."]}, "run_times": {"this_property": ["r²SCAN single point with band energies (9 atoms, 324 k-points, bands at 48 k-points): 20 s on 4 vCPUs (AMD EPYC).", "r²SCAN single point with band energies, 2 runs (9 atoms, 324 k-points): 10 s (bands at 108 k-points) and 15 s (bands at 320 k-points) on 16 vCPUs (AMD EPYC).", "BoltzTraP2, band interpolation and Boltzmann transport, 2 runs (9 atoms, 5 bands): 3 s (48 irreducible k-points) and 3 s (108 irreducible k-points) on 4 vCPUs (AMD EPYC).", "Together these used 8.4 vCPU-minutes."]}}